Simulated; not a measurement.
{"formula": "AgSbP2S6", "space_group": "P-1", "property": "phonon spectrum", "method": {"name": "harmonic phonons by finite displacements in r²SCAN+rVV10", "program": "The DFT code for the forces and phonopy 4.13 for the interpolation, with our own scripts for the force constants and sums", "known_error": "In our tests of r²SCAN on insulators without moments, the highest optical frequency at Γ, without any longitudinal shift, was typically 1.3% from the measured one (91 crystals) and the entropy at 298 K 1.2% (62), with nine in ten within about 6 and 4%, but one soft polar mode was 30% too low."}, "notes": ["The force constants are from frozen waves at 8 distinct wavevectors, on a superlattice that is at least 12 Å across.", "The LO–TO splitting is from Born charges and ε∞ found by perturbation theory with r²SCAN.", "The optical frequencies at Γ are without the shift of the longitudinal modes.", "The sums over the modes are given whether or not the crystal survives to each temperature, and leave out anharmonicity and thermal expansion.", "An instability between the calculated wavevectors could be missed, as could a weak one to a uniform strain.", "The Debye temperature is that of a Debye spectrum with the same mean frequency, and can lie far from the usual one, which rests on the sound waves.", "The dispersion's lines are in the reciprocal axes of the conventional cell, and run from Γ up to the wave that doubles the primitive cell. A point with * is interpolated, which is least sure for the lowest branches, and can make a real mode imaginary. At ζ = 0 the longitudinal modes have their shift for that direction.", "Wavevectors q are in the reciprocal axes of the conventional cell.", "The values leave out spin–orbit coupling.", "The remaining notes are on the crystal's structure and ground state.", "r²SCAN+rVV10 puts Cu's and Ag's filled d levels too high, so such a compound's gap is typically 0.6 to 1.1 eV too narrow, and can close."], "caution": "Some of these results are doubtful; see the notes after them.", "values": {"has_imaginary_modes": false, "highest_frequency_cm-1": 629, "optical_frequencies_at_gamma_cm-1": [21, 29, 45, 52, 59, 62, 63, 69, 77, 86, 94, 97, 110, 111, 117, 118, 126, 134, 142, 149, 155, 161, 166, 168, 181, 192, 196, 203, 203, 208, 213, 230, 234, 234, 252, 258, 264, 272, 275, 275, 280, 291, 300, 359, 382, 421, 437, 491, 518, 529, 540, 545, 558, 612, 614, 619, 619], "highest_longitudinal_frequency_at_gamma_cm-1": 629, "frequencies_at_zone_boundary_cm-1": {"q = (0, 1/2, 1/2)": [18, 22, 26, 33, 46, 51, 57, 57, 62, 64, 70, 76, 90, 99, 107, 110, 113, 113, 115, 124, 134, 145, 149, 150, 160, 167, 167, 180, 193, 198, 200, 203, 204, 215, 232, 233, 235, 251, 261, 265, 274, 274, 277, 281, 288, 305, 358, 381, 421, 438, 491, 521, 524, 546, 546, 561, 610, 617, 620, 622], "q = (1/2, 0, 1/2)": [20, 29, 41, 42, 52, 58, 59, 65, 69, 70, 76, 85, 90, 94, 107, 113, 115, 122, 126, 137, 140, 144, 145, 151, 156, 163, 171, 178, 187, 196, 198, 208, 220, 223, 227, 242, 243, 250, 253, 262, 262, 274, 280, 284, 291, 297, 358, 379, 423, 431, 491, 524, 528, 545, 548, 560, 618, 620, 626, 628], "q = (0, 0, 1/2)": [20, 24, 33, 34, 41, 42, 48, 58, 65, 66, 72, 80, 84, 96, 103, 106, 111, 112, 127, 128, 141, 143, 150, 156, 160, 167, 180, 184, 194, 194, 197, 210, 213, 218, 226, 233, 237, 251, 259, 266, 269, 276, 284, 286, 287, 299, 359, 382, 427, 438, 490, 518, 531, 541, 548, 558, 612, 616, 619, 624], "q = (1/2, 1/2, 1/2)": [20, 29, 44, 48, 51, 56, 63, 66, 70, 71, 84, 86, 92, 98, 109, 109, 114, 118, 129, 133, 142, 145, 149, 154, 154, 163, 166, 173, 185, 187, 199, 207, 216, 231, 231, 236, 242, 247, 255, 262, 266, 271, 279, 284, 294, 301, 358, 378, 421, 432, 493, 526, 536, 539, 546, 562, 619, 621, 623, 629], "q = (1/2, 0, 0)": [20, 28, 39, 40, 46, 61, 63, 64, 71, 72, 84, 86, 92, 97, 102, 108, 116, 117, 126, 131, 142, 142, 147, 152, 158, 161, 170, 174, 185, 188, 201, 203, 223, 227, 232, 239, 244, 249, 254, 259, 265, 274, 277, 284, 295, 300, 359, 378, 422, 431, 492, 523, 534, 545, 546, 559, 618, 621, 624, 627], "q = (1/2, 1/2, 0)": [20, 30, 44, 46, 52, 53, 61, 67, 70, 72, 76, 88, 93, 97, 107, 115, 115, 126, 127, 138, 139, 143, 147, 155, 160, 163, 166, 178, 186, 193, 196, 208, 215, 216, 234, 241, 242, 248, 253, 264, 264, 274, 281, 285, 292, 298, 357, 378, 422, 433, 491, 527, 530, 546, 547, 561, 620, 621, 622, 625], "q = (0, 1/2, 0)": [22, 27, 36, 38, 45, 50, 51, 56, 66, 66, 74, 80, 90, 92, 102, 108, 110, 114, 126, 128, 135, 146, 151, 155, 161, 165, 180, 184, 189, 190, 199, 203, 208, 217, 227, 231, 236, 248, 261, 268, 268, 276, 279, 285, 290, 304, 358, 381, 423, 439, 488, 521, 527, 545, 551, 560, 612, 615, 618, 621]}, "dispersion_cm-1": {"(ζ, 0, 0)": {"ζ = 0": [0, 0, 0, 21, 29, 45, 58, 59, 62, 67, 74, 77, 86, 96, 108, 110, 113, 117, 126, 134, 141, 147, 149, 156, 161, 166, 168, 183, 192, 196, 203, 203, 210, 213, 230, 234, 238, 253, 258, 265, 272, 275, 280, 283, 291, 302, 359, 382, 422, 437, 491, 518, 537, 545, 548, 558, 613, 616, 619, 626], "ζ = 1/4*": [17, 22, 28, 33, 44, 54, 61, 63, 66, 72, 76, 81, 87, 96, 101, 109, 118, 120, 128, 134, 137, 142, 149, 156, 159, 163, 169, 174, 188, 192, 198, 206, 216, 221, 229, 236, 244, 250, 257, 263, 266, 276, 279, 285, 292, 301, 359, 380, 422, 434, 492, 521, 536, 544, 547, 559, 615, 618, 622, 626], "ζ = 1/2": [20, 28, 39, 40, 46, 61, 63, 64, 71, 72, 84, 86, 92, 97, 102, 108, 116, 117, 126, 131, 142, 142, 147, 152, 158, 161, 170, 174, 185, 188, 201, 203, 223, 227, 232, 239, 244, 249, 254, 259, 265, 274, 277, 284, 295, 300, 359, 378, 422, 431, 492, 523, 534, 545, 546, 559, 618, 621, 624, 627]}, "(0, ζ, 0)": {"ζ = 0": [0, 0, 0, 21, 29, 45, 59, 59, 62, 66, 77, 81, 86, 95, 98, 110, 113, 117, 126, 127, 138, 145, 149, 155, 161, 167, 168, 183, 192, 196, 203, 204, 209, 213, 230, 234, 235, 252, 258, 265, 273, 275, 275, 280, 291, 307, 359, 382, 422, 439, 491, 518, 530, 545, 550, 558, 613, 615, 619, 620], "ζ = 1/4*": [19, 22, 24, 32, 34, 47, 52, 59, 64, 68, 74, 84, 85, 95, 101, 108, 111, 115, 125, 127, 139, 143, 151, 155, 160, 168, 172, 184, 191, 194, 199, 205, 209, 215, 230, 231, 236, 250, 259, 266, 270, 275, 278, 283, 290, 305, 358, 381, 422, 439, 490, 519, 529, 545, 550, 559, 612, 615, 618, 621], "ζ = 1/2": [22, 27, 36, 38, 45, 50, 51, 56, 66, 66, 74, 80, 90, 92, 102, 108, 110, 114, 126, 128, 135, 146, 151, 155, 161, 165, 180, 184, 189, 190, 199, 203, 208, 217, 227, 231, 236, 248, 261, 268, 268, 276, 279, 285, 290, 304, 358, 381, 423, 439, 488, 521, 527, 545, 551, 560, 612, 615, 618, 621]}, "(0, 0, ζ)": {"ζ = 0": [0, 0, 0, 21, 29, 45, 59, 60, 62, 68, 77, 82, 86, 96, 104, 110, 112, 117, 126, 130, 137, 147, 149, 155, 161, 168, 168, 192, 192, 196, 203, 205, 208, 213, 230, 234, 235, 254, 258, 265, 275, 275, 280, 281, 291, 300, 359, 382, 425, 439, 491, 518, 531, 545, 545, 558, 613, 615, 619, 623], "ζ = 1/4*": [17, 19, 21, 26, 35, 44, 52, 58, 64, 69, 73, 83, 85, 98, 101, 109, 112, 114, 126, 129, 139, 145, 149, 155, 161, 168, 174, 189, 193, 196, 198, 209, 211, 215, 228, 233, 236, 252, 258, 265, 271, 277, 282, 283, 290, 300, 359, 382, 426, 439, 490, 518, 531, 542, 547, 558, 612, 616, 619, 623], "ζ = 1/2": [20, 24, 33, 34, 41, 42, 48, 58, 65, 66, 72, 80, 84, 96, 103, 106, 111, 112, 127, 128, 141, 143, 150, 156, 160, 167, 180, 184, 194, 194, 197, 210, 213, 218, 226, 233, 237, 251, 259, 266, 269, 276, 284, 286, 287, 299, 359, 382, 427, 438, 490, 518, 531, 541, 548, 558, 612, 616, 619, 624]}}, "density_of_states": {"bin_width_cm-1": 40, "percent_of_modes": [5, 13, 11, 12, 10, 9, 11, 5, 2, 2, 3, 0, 2, 7, 1, 7]}, "mean_frequency_cm-1": 241, "mean_frequency_by_element_cm-1": {"Ag": 65, "Sb": 93, "P": 403, "S": 241}, "debye_temperature_of_the_mean_frequency_K": 462, "widest_gap_cm-1": 50, "branch_groups": [{"branches": 46, "range_cm-1": [0, 307], "kinetic_energy_percent": {"S": 64, "Ag": 13, "Sb": 13, "P": 10}}, {"branches": 1, "range_cm-1": [357, 360], "kinetic_energy_percent": {"S": 80, "P": 20}}, {"branches": 1, "range_cm-1": [378, 382], "kinetic_energy_percent": {"S": 82, "P": 18}}, {"branches": 2, "range_cm-1": [421, 441], "kinetic_energy_percent": {"S": 72, "P": 27}}, {"branches": 1, "range_cm-1": [488, 493], "kinetic_energy_percent": {"P": 74, "S": 26}}, {"branches": 5, "range_cm-1": [518, 562], "kinetic_energy_percent": {"P": 65, "S": 34}}, {"branches": 4, "range_cm-1": [610, 629], "kinetic_energy_percent": {"P": 61, "S": 38}}], "zero_point_energy_meV_per_atom": 44.8, "vibrational_free_energy_meV_per_atom": {"50 K": 44, "100 K": 40, "200 K": 22, "298 K": -6, "600 K": -129, "1000 K": -351}, "vibrational_entropy_J_per_K_mol_atoms": {"50 K": 4.7, "100 K": 11.5, "200 K": 22.6, "298 K": 30.7, "600 K": 46.8, "1000 K": 59.2}, "isochoric_heat_capacity_J_per_K_mol_atoms": {"50 K": 6.8, "100 K": 12.9, "200 K": 19.0, "298 K": 21.6, "600 K": 24.0, "1000 K": 24.6}, "isochoric_specific_heat_at_298_K_J_per_g_K": 0.446, "mean_on_site_force_constant_N_per_m": {"Ag": 45, "Sb": 90, "P": 365, "S": 147}, "rms_displacement_along_one_axis_at_298_K_Å": {"Ag": 0.232, "Sb": 0.129, "P": 0.106, "S": 0.125}, "rms_displacement_along_one_axis_at_0_K_Å": {"Ag": 0.062, "Sb": 0.045, "P": 0.048, "S": 0.057}, "rms_displacement_by_axis_at_298_K_Å": {"Ag": {"a": 0.149, "b": 0.184, "c": 0.328}, "Sb": {"a": 0.116, "b": 0.13, "c": 0.141}, "P": {"a": 0.103, "b": 0.11, "c": 0.106}, "S": {"a": 0.12, "b": 0.129, "c": 0.126}}}, "structure": {"cell": {"a": 6.353, "b": 7.313, "c": 9.625, "alpha": 93.44, "beta": 90.62, "gamma": 95.38}, "sites": [["Ag", "2i", 0.0497, 0.4973, 0.3201], ["Sb", "2i", 0.4748, 0.1577, 0.2186], ["P", "2i", 0.0539, 0.894, 0.9242], ["P", "2i", 0.4506, 0.3808, 0.5639], ["S", "2i", 0.123, 0.0082, 0.7468], ["S", "2i", 0.1875, 0.3162, 0.0815], ["S", "2i", 0.2102, 0.2375, 0.4538], ["S", "2i", 0.3107, 0.8006, 0.019], ["S", "2i", 0.3073, 0.765, 0.403], ["S", "2i", 0.3363, 0.5091, 0.7459]], "relaxed_in": "r²SCAN+rVV10", "starting_structure": "a guess, made by putting other elements into another crystal's structure, and relaxing or resizing it with learned potentials"}, "ground_state": {"method": "r²SCAN+rVV10", "program": "dft", "energy_above_hull_meV_per_atom": 0, "magnetic_order": "none"}, "notes_on_the_results": {"notes": ["The zone's boundary is listed only where a wave doubles the cell. The softest mode there has 38% of its kinetic energy on S, 29% on Sb, 21% on Ag and 13% on P, and moves the atoms mostly along a.", "The displacements are rough, since they rest on long waves that slide layers, chains or molecules past one another."]}, "run_times": {"this_property": ["r²SCAN+rVV10 single point, 271 runs: from 10 s (20 atoms, 64 k-points) to 91 s (40 atoms, 32 k-points) on 16 vCPUs, summing to 3.1 h.", "r²SCAN DFPT permittivity and Born charges with their ground state (20 atoms, 36 k-points, further k-points of its own for the field's response): 2.0 min on 16 vCPUs (Intel Xeon).", "phonopy, phonon spectrum and thermal properties from given force constants (20 atoms): 21 s on 4 vCPUs (Intel Xeon).", "phonopy, phonon density of states from given force constants (20 atoms): 7 s on 4 vCPUs (Intel Xeon).", "phonopy, phonon dispersion from given force constants (20 atoms): 2 s on 4 vCPUs (Intel Xeon).", "Together these used 51 vCPU-hours."]}}